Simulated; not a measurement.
{"formula": "K6GaAs3", "space_group": "P2_1/m", "property": "Bader charges", "method": {"name": "r²SCAN+rVV10, with Bader's analysis of the density", "program": "our DFT code", "known_error": "In our tests on over 100 crystals, our DFT code's and VASP's mean charges of an element differed by 0.01 e in the median, and by about 0.3 e at most, in perchlorates, where our DFT code's match a calculation with all the electrons."}, "notes": ["Sites are numbered by element in the order of the structure's list, and are given only where an element's atoms differ by 0.05 e or more.", "A Bader charge is not an oxidation state: in a salt it's usually smaller, and in an alloy it also counts how the atoms share the space.", "Our own script averages the atoms' charges, and gives any maximum of the density on a bond between two like atoms of a non-metal or metalloid to those atoms."], "caution": "The crystal's structure or ground state is in some doubt; see the notes after the results.", "structure": {"cell": {"a": 9.707, "b": 5.663, "c": 11.258, "beta": 100.75}, "sites": [["K", "2e", 0.0391, 0.25, 0.0756], ["K", "2e", 0.0563, 0.25, 0.4601], ["K", "2e", 0.365, 0.25, 0.9794], ["K", "2e", 0.3813, 0.25, 0.3271], ["K", "2e", 0.4109, 0.25, 0.6309], ["K", "2e", 0.7556, 0.25, 0.221], ["Ga", "2e", 0.8221, 0.25, 0.7202], ["As", "2e", 0.072, 0.25, 0.7749], ["As", "2e", 0.674, 0.25, 0.8758], ["As", "2e", 0.7123, 0.25, 0.5096]], "relaxed_in": "r²SCAN+rVV10", "starting_structure": "a guess, made by putting other elements into another crystal's structure, and relaxing or resizing it with learned potentials"}, "values": {"mean_charges_e": {"K": 0.73, "Ga": 0.39, "As": -1.59}, "charges_of_unlike_sites_e": {"As1": -1.56, "As2": -1.63, "As3": -1.59}, "mean_basin_volumes_Å3": {"K": 23.1, "Ga": 22.0, "As": 47.8}}, "ground_state": {"method": "r²SCAN+rVV10", "program": "our DFT code", "energy_above_hull_meV_per_atom": 0, "magnetic_order": "none"}, "notes_on_the_results": {"notes": ["The remaining notes are on the crystal's structure and ground state.", "At its size, the gap in r²SCAN+rVV10 is typically 20 to 40% too narrow, by our tests, and can be under half the real one."]}, "run_times": {"this_property": ["Our DFT code, r²SCAN+rVV10 single point with Bader charges (20 atoms, 72 k-points): 24 s on 16 vCPUs (Intel Xeon)."]}}